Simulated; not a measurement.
{"material": "R-3m Bi₂Se₃(0001) on Fm-3m PbSe(111)", "family": "junctions of semiconductors and insulators", "design": {"substrate": "PbSe", "film": "Bi2Se3", "fit": 1}, "method": "One abrupt interface between two stoichiometric slabs in vacuum, at 0 K, with the film strained to the substrate. Indices are on the axes of each space group's standard setting. Each crystal was relaxed beforehand in r²SCAN+rVV10 in VASP. The learned potential PET-MAD ranked its faces and endings, and with D3 chose the arrangement, and but for magnetic metals and some other magnets set the film's thinning and inner displacements and each slab's far face, which DFT holds as they are. r²SCAN+rVV10 in our DFT code (PAW, 480 eV, dipole correction) relaxed up to 6 Å on each side of the interface, and the same atoms of each slab alone, for up to three pairs of endings. The values are those of the pair with the highest work of separation less the cost of its two cuts, which is the potential's less what the bare slabs gain in DFT. Band edges are those of the unstrained bulk crystals in HSE06, plus any spin–orbit shift, lined up by the atoms' potentials in each slab's middle, and followed to the interface along any field there. The spin–orbit shifts of PbSe and Bi₂Se₃ are HSE06's own, on that build. They're how far the whole zone's edges move, against the mean potential, when the coupling is turned on.", "check_against_measurements": {"summary": "The valence offsets were compared with published measurements on 103 pairs, whatever face was measured, and the conduction offsets on 40, many of them derived from measured gaps. They were 0.91 and 0.93 eV off (root mean square). Half of the valence offsets were within 0.38 eV, but 19 missed by over 1 eV, and the worst by 3.9 eV. Sorted afterwards, those with a face that is said to be made neutral by a partly filled plane, or with a warning of a field, did no better than predicting no change, and those with a gap of over 6 eV were about 1.2 eV off. The work and the dipole are unchecked. About a fifth of the library was added after this comparison: most of its magnets, ordered alloys and semimetals, every crystal of over 24 atoms, and those with Pr, Nd or a noble gas.", "properties": {"valence offset": {"bar": "missed, with a mean error in a change of 0.92 eV, against a bar of 0.35 and 1.76 for predicting no change", "least_change_taken_as_resolved": "0.95 eV"}, "conduction offset": {"bar": "missed, with a mean error in a change of 0.70 eV, against a bar of 0.35 and 1.42 for predicting no change", "least_change_taken_as_resolved": "0.95 eV"}}}, "known_limit": "Our DFT code often warns that a k-mesh, which is shifted off Γ, lacks the crystal's symmetry. For 107 bulk crystals with that warning, the HSE06 gaps were within 0.1 eV of VASP's. Its effect on the slabs is untested.", "warnings": ["Nothing tests how far the two crystals would react in time, or whether this interface could be grown. Other faces, endings or oxygen contents can give very different values."], "caution": "Some of these results are doubtful; see the notes after them.", "substrate": {"formula": "PbSe", "space_group": "Fm-3m", "lattice_lengths_A": [6.145, 6.145, 6.145], "face": "(111)", "cells_in_the_ending": 2, "outer_planes_before_relaxing": "Pb, Se₂ at 1.8 Å", "on_the_relaxed_bare_face": "each element's outermost atom lies at a depth of 0.0 Å for Pb and 1.3 Å for Se", "hse06_gap_eV": 0.15, "r2scan_rvv10_gap_without_spin_orbit_coupling_eV": 0.57, "spin_orbit_coupling_included": true, "bare_ionisation_energy_eV": 4.07, "bare_electron_affinity_eV": 3.92}, "film": {"formula": "Bi2Se3", "space_group": "R-3m", "lattice_lengths_A": [4.148, 4.148, 29.205], "face": "(0001)", "cells_in_the_ending": 1, "outer_planes_before_relaxing": "Se, Bi at 1.6 Å", "on_the_relaxed_bare_face": "each element's outermost atom lies at a depth of 0.0 Å for Se and 1.4 Å for Bi", "note": "The lattice lengths are the unstrained crystal's, and the bare levels the strained film's.", "hse06_gap_eV": null, "r2scan_rvv10_gap_without_spin_orbit_coupling_eV": 0.57, "spin_orbit_coupling_included": true, "bare_ionisation_energy_eV": null, "bare_electron_affinity_eV": null}, "fit": "2 cells of Bi₂Se₃(0001) on 2 of PbSe(111), with [1-210] along [1-10], in 32.7 Å² and 58 atoms; the film is strained by +4.8% and +4.8% in the plane and −5.3% along its normal", "values": {"valence_offset_eV": null, "conduction_offset_eV": null, "work_of_separation_J_per_m2": 0.38, "shortest_distance_across_A": 3.34, "interface_dipole_eV": null, "alignment": null}, "standard_errors": {"valence_offset_eV": null, "conduction_offset_eV": null, "interface_dipole_eV": null}, "definitions": {"valence_offset_eV": "The film's valence edge less the substrate's.", "conduction_offset_eV": "The film's conduction edge less the substrate's.", "work_of_separation_J_per_m2": "The energy to part the interface into two relaxed slabs, with the film still strained.", "shortest_distance_across_A": "The shortest distance between an atom of the substrate and one of the film.", "interface_dipole_eV": "How far joining raises the film's levels against the substrate's, from where a common vacuum level puts them.", "standard_errors": "Rough allowances for tied endings, a field in a slab, charge in r²SCAN's bands or a semimetal's gap on the k-mesh. They aren't statistical, and leave out the method's own error."}, "search": ["the learned potential PET-MAD, with D3's dispersion, relaxed 32 placings, and has a work of separation of 0.49 J/m² for this one", "PbSe(111) is made neutral by a partly filled outer plane, and ends, before relaxing and in 2 cells of its face, in Pb, Se₂ at 1.8 Å", "Bi₂Se₃ ends, before relaxing and in one cell of its face, in Se, Bi at 1.6 Å"], "other_endings": [], "bonding": "shortest distance across 3.34 Å (Se–Pb, the film's atom first); contacts within 1.17 times their covalent radii and 0.7 Å of both atoms' shortest: none", "structure": {"cell_A": [[-2.173, 3.763, 0.0], [-6.518, -3.763, 0.0], [0.0, 0.0, 64.8]], "symbols": "Pb Se Se Pb Pb Se Se Pb Pb Se Se Pb Pb Se Se Pb Pb Se Se Pb Pb Se Se Pb Pb Se Se Pb Se Bi Se Bi Se Se Bi Se Bi Se Se Bi Se Bi Se Se Bi Se Bi Se Se Bi Se Bi Se Se Bi Se Bi Se", "substrate_atoms": 28, "positions_from_the_learned_potential_A": [[-4.45, 2.45, 6.71], [-4.28, -2.46, 8.21], [-2.26, 1.2, 8.09], [-2.18, 3.75, 10.03], [-4.4, -0.03, 9.89], [-2.12, -1.22, 11.78], [-6.57, -1.28, 11.71], [-4.35, -2.51, 13.52], [-2.17, 1.25, 13.52], [-0.0, -0.0, 15.3], [-4.35, 0.0, 15.3], [-2.17, -1.25, 17.07], [-6.52, -1.25, 17.07], [-4.35, -2.51, 18.85], [-2.17, 1.25, 18.85], [-0.0, -0.0, 20.62], [-4.35, -0.0, 20.62], [-2.17, -1.25, 22.39], [-6.52, -1.25, 22.39], [-4.35, -2.51, 24.17], [-2.17, 1.25, 24.17], [-6.48, -3.74, 25.89], [-4.39, -0.02, 25.84], [-2.13, -1.22, 27.79], [-6.53, -1.27, 27.71], [-4.3, -2.48, 29.47], [-2.2, 1.25, 29.42], [-4.26, 0.05, 30.9], [-4.35, 0.01, 58.09], [-2.18, 1.26, 56.66], [-2.18, -1.25, 54.79], [-0.01, 0.0, 52.97], [-2.18, 1.26, 51.51], [-2.17, -1.25, 48.9], [-0.0, 0.01, 47.45], [-2.18, 1.26, 45.6], [-2.18, -1.25, 43.75], [-0.0, 0.0, 42.29], [-2.17, 1.26, 39.68], [-2.18, -1.25, 38.23], [-0.02, -0.01, 36.34], [-2.16, 1.27, 34.56], [-2.18, -1.25, 33.11], [-0.01, 0.01, 58.09], [-4.35, -2.5, 56.66], [-6.52, -1.25, 54.79], [-4.35, 0.0, 52.97], [-4.35, -2.5, 51.51], [-6.52, -1.25, 48.9], [-4.35, 0.01, 47.45], [-4.35, -2.5, 45.6], [-6.52, -1.25, 43.75], [-4.35, 0.0, 42.29], [-4.35, -2.5, 39.68], [-6.52, -1.25, 38.23], [-4.33, 0.02, 36.37], [-4.36, -2.51, 34.57], [-6.51, -1.24, 33.1]], "relaxed_positions_A": [[-4.45, 2.45, 6.71], [-4.28, -2.46, 8.21], [-2.26, 1.2, 8.09], [-2.18, 3.75, 10.03], [-4.4, -0.03, 9.89], [-2.12, -1.22, 11.78], [-6.57, -1.28, 11.71], [-4.35, -2.51, 13.52], [-2.17, 1.25, 13.52], [0.0, 0.0, 15.3], [-4.35, 0.0, 15.3], [-2.17, -1.25, 17.07], [-6.52, -1.25, 17.07], [-4.35, -2.51, 18.85], [-2.17, 1.25, 18.85], [0.0, 0.0, 20.62], [-4.35, 0.0, 20.62], [-2.17, -1.25, 22.39], [-6.52, -1.25, 22.39], [-4.35, -2.51, 24.17], [-2.17, 1.25, 24.17], [-6.5, -3.75, 25.94], [-4.38, -0.02, 25.9], [-2.11, -1.22, 27.79], [-6.52, -1.25, 27.65], [-4.34, -2.5, 29.5], [-2.19, 1.25, 29.45], [-4.27, 0.05, 30.84], [-4.35, 0.01, 58.08], [-2.17, 1.26, 56.66], [-2.18, -1.25, 54.79], [-0.0, 0.0, 52.97], [-2.17, 1.26, 51.51], [-2.17, -1.25, 48.9], [0.0, 0.01, 47.44], [-2.17, 1.26, 45.59], [-2.18, -1.25, 43.74], [-0.0, 0.01, 42.29], [-2.17, 1.26, 39.68], [-2.17, -1.25, 38.22], [0.02, 0.02, 36.36], [-2.14, 1.28, 34.53], [-2.15, -1.24, 33.09], [-0.0, 0.01, 58.08], [-4.35, -2.5, 56.66], [-6.52, -1.25, 54.79], [-4.35, 0.0, 52.97], [-4.35, -2.5, 51.51], [-6.52, -1.25, 48.9], [-4.35, 0.01, 47.44], [-4.34, -2.5, 45.59], [-6.52, -1.25, 43.74], [-4.35, 0.01, 42.29], [-4.34, -2.5, 39.68], [-6.52, -1.25, 38.22], [-4.36, -0.0, 36.36], [-4.36, -2.51, 34.53], [-6.53, -1.25, 33.05]], "largest_force_eV_per_A": 0.008}, "notes_on_the_results": {"warnings": ["PbSe's bare levels, and so the dipole, are those of its partly filled plane, and may be far from a real surface's. So may the line-up, where the crystals hardly bond.", "Spin–orbit coupling may close or invert PbSe's gap, so its edges may be out by a few tenths of an eV.", "Over the whole zone, and with spin–orbit coupling, HSE06 leaves Bi₂Se₃ next to no gap, so it has no band edges to line up.", "The comparison with measurements had no search of the whole zone, and took every spin–orbit shift from r²SCAN, so it doesn't test how the edges of PbSe are found here."], "why_null": "Values of valence_offset_eV, conduction_offset_eV, interface_dipole_eV, alignment, hse06_gap_eV, bare_ionisation_energy_eV and bare_electron_affinity_eV that aren't known to be sound are left out."}, "run_times": ["structure search with the learned potential PET-MAD and D3 (58 atoms): 90 s on 16 vCPUs (AMD EPYC).", "r²SCAN+rVV10 potentials and edges of a bulk crystal in our DFT code, 2 runs (2 to 5 atoms): 4 to 10 s each on 16 vCPUs (AMD EPYC, Intel Xeon).", "HSE06 band edges of a bulk crystal in our DFT code, 2 runs (2 to 5 atoms): 6 to 9 s each on 16 vCPUs (AMD EPYC).", "r²SCAN+rVV10 relaxation of a slab in our DFT code, 3 runs (28 to 58 atoms): 21 to 123 s each on 16 vCPUs (AMD EPYC).", "r²SCAN+rVV10 single point of a slab in our DFT code, 3 runs (28 to 58 atoms): 29 to 132 s each on 16 vCPUs (AMD EPYC, Intel Xeon).", "HSE06 band edges of PbSe, at listed points and over the zone, in our DFT code (2 atoms): 9 s on 16 vCPUs (Intel Xeon).", "HSE06 band edges of PbSe over the zone, without and with spin–orbit coupling, each started from r²SCAN, in our DFT code (2 atoms): 41 s on 16 vCPUs (Intel Xeon).", "HSE06 band edges of Bi₂Se₃, at listed points and over the zone, in our DFT code (5 atoms): 15 s on 16 vCPUs (AMD EPYC).", "HSE06 band edges of Bi₂Se₃ over the zone, without and with spin–orbit coupling, each started from r²SCAN, in our DFT code (5 atoms): 351 s on 16 vCPUs (Intel Xeon)."]}